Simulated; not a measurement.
{"series": "Core-level shifts of Al in Hf₀.₅Zr₀.₅O₂ in hafnia's polar orthorhombic form, with Hf and Zr in alternate (001) planes", "what_changes": "its site, its partner and the charge", "about": "These values are gathered from the members' own records, and the series may have further members that aren't given here. A pair of members is compared in the methods that have both. The methods disagree on it if two put it in opposite orders, each by more than any stated margin, and it's otherwise too close to tell if one is within that margin. Signs are counted likewise. A percentage is null where the mean size is within the margin. Agreement between methods doesn't show that they're right.", "quantities": [{"quantity": "its Al 2p shift, against the line of Al_Hf(-1) in the same crystal, in eV", "methods_and_checks": ["Each is a ΔSCF shift in VASP, with a whole core hole, on r²SCAN's structure in a cell of 144 sites, and is positive for a higher binding energy. A small v is a vacancy. This method missed its lab check: r²SCAN's shifts of hosts' atoms were a mean 56% off those measured for the same bonds at surfaces, at interfaces and in films, mostly too large at charged defects and too small at neutral ones, and its shifts of guests were 89% off. That of Si–H in silicon had the wrong sign, and no metal's line was checked. In our tests on a few gas molecules, the frozen core of this PAW file for Al put two Al 2p shifts a mean 0.15 eV (12%) off all-electron ΔSCF's in PySCF."], "members": [{"member": "Al_Hf–Al_Hf(-2), its first Al", "note": "The Al has 6 O at 1.89 to 2.17 Å.", "r²SCAN": -0.29, "HSE06": -0.3, "PBEsol": -0.27}, {"member": "Al_Hf–Al_Hf(-2), its second Al", "note": "The Al has 6 O at 1.85 to 2.22 Å.", "r²SCAN": -0.56, "HSE06": -0.58, "PBEsol": -0.52}, {"member": "Al_Hf–Al_Zr(-2), its first Al", "note": "The Al has 6 O at 1.88 to 2.16 Å.", "r²SCAN": -0.42, "HSE06": -0.44, "PBEsol": -0.39}, {"member": "Al_Hf–Al_Zr(-2), its second Al", "note": "The Al has 6 O at 1.90 to 2.11 Å.", "r²SCAN": -0.21, "HSE06": -0.22, "PBEsol": -0.2}, {"member": "Al_Hf–C_O(+3)", "note": "The Al has 4 O at 1.80 to 1.93 Å, 1 C at 1.96 Å, 1 Hf at 2.89 Å and 1 Zr at 2.91 Å. The empty site of O is of kind 3 of 4, which has 2 Hf at 2.04 to 2.13 Å and 1 Zr at 2.17 Å in the perfect crystal.", "r²SCAN": -0.4, "HSE06": -0.38, "PBEsol": -0.4}, {"member": "Al_Hf–F_O(-2)", "note": "The Al has 5 O at 1.89 to 2.00 Å and 1 F at 1.92 Å. The site of O that holds F is of kind 3 of 4, which has 2 Hf at 2.04 to 2.13 Å and 1 Zr at 2.17 Å in the perfect crystal.", "r²SCAN": 0.04, "HSE06": 0.04, "PBEsol": 0.02}, {"member": "Al_Hf–F_O(0)", "note": "The Al has 5 O at 1.89 to 1.98 Å and 1 F at 1.99 Å. The site of O that holds F is of kind 3 of 4, which has 2 Hf at 2.04 to 2.13 Å and 1 Zr at 2.17 Å in the perfect crystal.", "r²SCAN": 0.32, "HSE06": 0.32, "PBEsol": 0.3}, {"member": "Al_Hf–Ga_Hf(-2)", "note": "The Al has 6 O at 1.86 to 2.16 Å.", "r²SCAN": -0.52, "HSE06": -0.55, "PBEsol": -0.49}, {"member": "Al_Hf–H_i(-2)", "note": "The Al has 6 O at 1.89 to 2.11 Å.", "r²SCAN": -0.16, "HSE06": -0.16, "PBEsol": -0.15}, {"member": "Al_Hf–H_i(0)", "note": "The Al has 6 O at 1.87 to 2.03 Å.", "r²SCAN": 0.0, "HSE06": -0.01, "PBEsol": -0.01}, {"member": "Al_Hf–La_Hf(-2)", "note": "The Al has 5 O at 1.83 to 2.15 Å.", "r²SCAN": -0.23, "HSE06": -0.22, "PBEsol": -0.2}, {"member": "Al_Hf–La_Zr(-2)", "note": "The Al has 5 O at 1.82 to 2.01 Å.", "r²SCAN": -0.25, "HSE06": -0.24, "PBEsol": -0.23}, {"member": "Al_Hf–Si_Hf(-1)", "note": "The Al has 6 O at 1.88 to 2.01 Å.", "r²SCAN": -0.16, "HSE06": -0.17, "PBEsol": -0.16}, {"member": "Al_Hf–Sr_Hf(-3)", "note": "The Al has 5 O at 1.82 to 2.18 Å.", "r²SCAN": -0.48, "HSE06": -0.48, "PBEsol": -0.44}, {"member": "Al_Hf–Ta_Hf(0)", "note": "The Al has 6 O at 1.89 to 2.14 Å.", "r²SCAN": 0.04, "HSE06": 0.04, "PBEsol": 0.04}, {"member": "Al_Hf–Ti_Hf(-1)", "note": "The Al has 6 O at 1.89 to 2.15 Å.", "r²SCAN": -0.12, "HSE06": -0.13, "PBEsol": -0.12}, {"member": "Al_Hf–W_Hf(+1)", "note": "The Al has 6 O at 1.89 to 2.14 Å.", "r²SCAN": 0.08, "HSE06": 0.08, "PBEsol": 0.08}, {"member": "Al_Hf–Y_Hf(-2)", "note": "The Al has 6 O at 1.90 to 2.05 Å.", "r²SCAN": -0.24, "HSE06": -0.26, "PBEsol": -0.23}, {"member": "Al_Hf–Y_Zr(-2)", "note": "The Al has 6 O at 1.86 to 2.11 Å.", "r²SCAN": -0.19, "HSE06": -0.2, "PBEsol": -0.19}, {"member": "Al_Hf–v_O(+1)", "note": "The Al has 5 O at 1.83 to 1.93 Å. The empty site of O is of kind 3 of 4, which has 2 Hf at 2.04 to 2.13 Å and 1 Zr at 2.17 Å in the perfect crystal.", "r²SCAN": 0.15, "HSE06": 0.17, "PBEsol": 0.16}, {"member": "Al_Hf–v_O(-1)", "note": "The Al has 6 O at 1.90 to 2.15 Å. The empty site of O is of kind 2 of 4, which has 2 Hf at 2.13 to 2.25 Å and 2 Zr at 2.13 to 2.26 Å in the perfect crystal.", "r²SCAN": -0.29, "HSE06": -0.31, "PBEsol": -0.28}, {"member": "Al_Zr(-1)", "note": "The Al has 6 O at 1.90 to 2.11 Å.", "r²SCAN": 0.01, "HSE06": 0.01, "PBEsol": 0.01}, {"member": "Al_Zr–Al_Zr(-2), its first Al", "note": "The Al has 6 O at 1.85 to 2.20 Å.", "r²SCAN": -0.51, "HSE06": -0.53, "PBEsol": -0.47}, {"member": "Al_Zr–Al_Zr(-2), its second Al", "note": "The Al has 6 O at 1.90 to 2.15 Å.", "r²SCAN": -0.22, "HSE06": -0.23, "PBEsol": -0.21}, {"member": "Al_Zr–C_O(+3)", "note": "The Al has 5 O at 1.80 to 2.33 Å, 1 C at 1.96 Å, 1 Hf at 2.89 Å and 1 Zr at 2.89 Å. The empty site of O is of kind 4 of 4, which has 2 Zr at 2.04 to 2.16 Å and 1 Hf at 2.13 Å in the perfect crystal.", "r²SCAN": -0.35, "HSE06": -0.33, "PBEsol": -0.35}, {"member": "Al_Zr–F_O(-2)", "note": "The Al has 5 O at 1.90 to 1.99 Å and 1 F at 1.92 Å. The site of O that holds F is of kind 4 of 4, which has 2 Zr at 2.04 to 2.16 Å and 1 Hf at 2.13 Å in the perfect crystal.", "r²SCAN": 0.04, "HSE06": 0.02, "PBEsol": 0.03}, {"member": "Al_Zr–F_O(0)", "note": "The Al has 5 O at 1.90 to 1.98 Å and 1 F at 1.98 Å. The site of O that holds F is of kind 4 of 4, which has 2 Zr at 2.04 to 2.16 Å and 1 Hf at 2.13 Å in the perfect crystal.", "r²SCAN": 0.35, "HSE06": 0.35, "PBEsol": 0.33}, {"member": "Al_Zr–Ga_Hf(-2)", "note": "The Al has 6 O at 1.87 to 2.09 Å.", "r²SCAN": -0.23, "HSE06": -0.24, "PBEsol": -0.22}, {"member": "Al_Zr–H_i(-2)", "note": "The Al has 6 O at 1.91 to 2.07 Å.", "r²SCAN": -0.1, "HSE06": -0.1, "PBEsol": -0.09}, {"member": "Al_Zr–H_i(0)", "note": "The Al has 6 O at 1.88 to 2.02 Å.", "r²SCAN": 0.02, "HSE06": 0.01, "PBEsol": 0.01}, {"member": "Al_Zr–La_Hf(-2)", "note": "The Al has 5 O at 1.81 to 2.01 Å.", "r²SCAN": -0.24, "HSE06": -0.23, "PBEsol": -0.22}, {"member": "Al_Zr–La_Zr(-2)", "note": "The Al has 5 O at 1.83 to 2.12 Å.", "r²SCAN": -0.23, "HSE06": -0.22, "PBEsol": -0.2}, {"member": "Al_Zr–Si_Hf(-1)", "note": "The Al has 6 O at 1.90 to 2.10 Å.", "r²SCAN": -0.17, "HSE06": -0.18, "PBEsol": -0.16}, {"member": "Al_Zr–Ta_Hf(-2)", "note": "The Al has 6 O at 1.90 to 2.03 Å.", "r²SCAN": -0.24, "HSE06": -0.27, "PBEsol": -0.22}, {"member": "Al_Zr–Ta_Hf(0)", "note": "The Al has 6 O at 1.90 to 2.10 Å.", "r²SCAN": 0.05, "HSE06": 0.05, "PBEsol": 0.06}, {"member": "Al_Zr–Ti_Hf(-1)", "note": "The Al has 6 O at 1.91 to 2.10 Å.", "r²SCAN": -0.07, "HSE06": -0.08, "PBEsol": -0.07}, {"member": "Al_Zr–W_Hf(+1)", "note": "The Al has 6 O at 1.90 to 2.10 Å.", "r²SCAN": 0.09, "HSE06": 0.09, "PBEsol": 0.1}, {"member": "Al_Zr–Y_Hf(-2)", "note": "The Al has 6 O at 1.86 to 2.09 Å.", "r²SCAN": -0.2, "HSE06": -0.2, "PBEsol": -0.19}, {"member": "Al_Zr–Y_Hf(0)", "note": "The Al has 6 O at 1.84 to 2.08 Å.", "r²SCAN": 0.16, "HSE06": 0.16, "PBEsol": 0.14}, {"member": "Al_Zr–Y_Zr(0)", "note": "The Al has 6 O at 1.84 to 2.17 Å.", "r²SCAN": 0.29, "HSE06": 0.3, "PBEsol": 0.26}, {"member": "Al_Zr–v_O(+1)", "note": "The Al has 5 O at 1.82 to 1.95 Å. The empty site of O is of kind 4 of 4, which has 2 Zr at 2.04 to 2.16 Å and 1 Hf at 2.13 Å in the perfect crystal.", "r²SCAN": 0.19, "HSE06": 0.21, "PBEsol": 0.21}, {"member": "Al_Zr–v_O(-1)", "note": "The Al has 6 O at 1.90 to 2.13 Å. The empty site of O is of kind 1 of 4, which has 2 Hf at 2.12 to 2.24 Å and 2 Zr at 2.15 to 2.26 Å in the perfect crystal.", "r²SCAN": -0.24, "HSE06": -0.26, "PBEsol": -0.23}], "agreement": {"margin": 0.1, "all methods": {"on_each_member's_sign": {"agree": 31, "disagree": 0, "too_close_to_tell": 11}, "on_each_pair's_order": {"agree": 620, "disagree": 0, "too_close_to_tell": 241}}, "HSE06 against r²SCAN": {"on_each_member's_sign": {"agree": 31, "disagree": 0, "too_close_to_tell": 11}, "on_each_pair's_order": {"agree": 632, "disagree": 0, "too_close_to_tell": 229}, "mean_difference": -0.00429, "mean_absolute_difference_as_percent_of_the_mean_size": 4.8, "mean_absolute_difference_in_changes_between_members_as_percent_of_their_mean_size": 5.7}, "PBEsol against r²SCAN": {"on_each_member's_sign": {"agree": 31, "disagree": 0, "too_close_to_tell": 11}, "on_each_pair's_order": {"agree": 628, "disagree": 0, "too_close_to_tell": 233}, "mean_difference": 0.00786, "mean_absolute_difference_as_percent_of_the_mean_size": 6.7, "mean_absolute_difference_in_changes_between_members_as_percent_of_their_mean_size": 7.4}}}]}